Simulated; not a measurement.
{"series": "Selective deposition: Hf(NMe₂)₄ [tetrakis(dimethylamido)hafnium] on a layer of each inhibitor on amorphous Al₂O₃ with 7.2 OH per nm²", "what_changes": "the inhibitor", "about": "These values are gathered from the members' own records, and the series may have further members that aren't given here. A pair of members is compared in the methods that have both. The methods disagree on it if two put it in opposite orders, each by more than any stated margin, and it's otherwise too close to tell if one is within that margin. Signs are counted likewise. A percentage is null where the mean size is within the margin. Agreement between methods doesn't show that they're right.", "quantities": [{"quantity": "the whole precursor's adsorption energy on the full layer, in eV", "methods_and_checks": ["Plane-wave PAW DFT on slabs in the DFT code. Learned potentials proposed the structures, r²SCAN+rVV10 converged them, and any other method is a single point on those. Energies have no zero-point terms. Each member has the fastest of its searched reactions, by transition-state theory at 250 °C and 10 Pa, so the sort can change along the series. A product can fall back until its by-product leaves, or until a further step uses it up, which is assumed to take a second. An H atom that splits off an arriving molecule on a metal is assumed not to return. The layer is one packing in a small periodic cell, on an ideal slab, and a missing molecule repeats in every cell. A real layer has a range of gaps, and boundaries and dirt, and can spread aside to make room. A co-reactant can also change it, as by hydrolysing a silane's remaining ligands. So these numbers don't say whether a real film grows. No barrier in a layer has been checked against a measurement. Forty cases on layers were searched again, from another seed and with twice the effort. In r²SCAN+rVV10, 76 bound states moved by 0.06 eV on average (5% of the binding), and three were lower by 0.2 to 0.9 eV. 126 reactions' tops moved by 0.15 eV (13% of their mean distance from the gas's level): 12 were lower by 0.2 to 1.3 eV, and 14 higher by 0.2 to 1.0. So the fastest rate at 250 °C moved over a hundredfold on 17 of 75 faces. Both searches share their potentials and their rules for sites, and can miss the same path. These are calculated steps on ideal slabs, and no forecast of whether or where a film grows, even where the methods agree. A rule that we built on such steps called 22 of 50 published cases of selective deposition rightly (44%), where always saying “no selectivity” gets 25."], "members": [{"member": "AcOH [acetic acid]", "r²SCAN+rVV10": -1.01, "rev-vdW-DF2": -0.82, "optB88-vdW": -1.24, "HSE06-D3(BJ)": -0.92, "ωB97M-V": -1.14}, {"member": "BuPO₃H₂ [butylphosphonic acid]", "r²SCAN+rVV10": -0.67, "rev-vdW-DF2": -0.59, "optB88-vdW": -0.94, "HSE06-D3(BJ)": -0.66}, {"member": "SiMe₂(NMe₂)₂ [bis(dimethylamino)dimethylsilane]", "r²SCAN+rVV10": -0.64, "rev-vdW-DF2": -0.55, "optB88-vdW": -0.86, "HSE06-D3(BJ)": -0.68, "ωB97M-V": -0.71}, {"member": "SiMe₃(NMe₂) [(dimethylamino)trimethylsilane]", "r²SCAN+rVV10": -0.8, "rev-vdW-DF2": -0.69, "optB88-vdW": -1.06, "HSE06-D3(BJ)": -0.86}, {"member": "aniline", "r²SCAN+rVV10": -0.72, "rev-vdW-DF2": -0.62, "optB88-vdW": -0.94, "HSE06-D3(BJ)": -0.75, "ωB97M-V": -0.82}]}, {"quantity": "the energy of the fastest reaction's top on the full layer, from the reactants, in eV"}, {"quantity": "the whole precursor's adsorption energy on the layer with one molecule missing, in eV", "methods_and_checks": ["Plane-wave PAW DFT on slabs in the DFT code. Learned potentials proposed the structures, r²SCAN+rVV10 converged them, and any other method is a single point on those. Energies have no zero-point terms. Each member has the fastest of its searched reactions, by transition-state theory at 250 °C and 10 Pa, so the sort can change along the series. A product can fall back until its by-product leaves, or until a further step uses it up, which is assumed to take a second. An H atom that splits off an arriving molecule on a metal is assumed not to return. The layer is one packing in a small periodic cell, on an ideal slab, and a missing molecule repeats in every cell. A real layer has a range of gaps, and boundaries and dirt, and can spread aside to make room. A co-reactant can also change it, as by hydrolysing a silane's remaining ligands. So these numbers don't say whether a real film grows. No barrier in a layer has been checked against a measurement. Forty cases on layers were searched again, from another seed and with twice the effort. In r²SCAN+rVV10, 76 bound states moved by 0.06 eV on average (5% of the binding), and three were lower by 0.2 to 0.9 eV. 126 reactions' tops moved by 0.15 eV (13% of their mean distance from the gas's level): 12 were lower by 0.2 to 1.3 eV, and 14 higher by 0.2 to 1.0. So the fastest rate at 250 °C moved over a hundredfold on 17 of 75 faces. Both searches share their potentials and their rules for sites, and can miss the same path. These are calculated steps on ideal slabs, and no forecast of whether or where a film grows, even where the methods agree. A rule that we built on such steps called 22 of 50 published cases of selective deposition rightly (44%), where always saying “no selectivity” gets 25."], "members": [{"member": "AcOH [acetic acid]", "r²SCAN+rVV10": -1.06, "rev-vdW-DF2": -0.88, "optB88-vdW": -1.21, "HSE06-D3(BJ)": -1.01, "ωB97M-V": -1.1}, {"member": "BuPO₃H₂ [butylphosphonic acid]", "r²SCAN+rVV10": -0.91, "rev-vdW-DF2": -0.79, "optB88-vdW": -1.23, "HSE06-D3(BJ)": -0.88, "ωB97M-V": -1.06}, {"member": "SiMe₂(NMe₂)₂ [bis(dimethylamino)dimethylsilane]", "r²SCAN+rVV10": -1.51, "rev-vdW-DF2": -1.27, "optB88-vdW": -1.71, "HSE06-D3(BJ)": -1.57, "ωB97M-V": -1.6}, {"member": "SiMe₃(NMe₂) [(dimethylamino)trimethylsilane]", "r²SCAN+rVV10": -1.05, "rev-vdW-DF2": -0.91, "optB88-vdW": -1.38, "HSE06-D3(BJ)": -1.14, "ωB97M-V": -1.17}, {"member": "aniline", "r²SCAN+rVV10": -0.76, "rev-vdW-DF2": -0.62, "optB88-vdW": -1.0, "HSE06-D3(BJ)": -0.84, "ωB97M-V": -0.85}]}, {"quantity": "the energy of the fastest reaction's top on the layer with one molecule missing, from the reactants, in eV"}]}